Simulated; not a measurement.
{"property": "how strain changes a point defect's energies", "host": "4H-SiC", "formula": "SiC", "defect": "B on a site of C paired with a vacancy of C", "symbol": "B_C–v_C", "method": "Plane-wave PAW DFT, in a supercell of 400 sites with one k-point at Γ, Gaussian smearing of 0.01 eV and no symmetry, at 0 K and without vibrations, dispersion or spin–orbit coupling. Each charge starts from its own lowest site, structure and spin, which a search of many sites, rebonded shapes and random moves had found in r²SCAN and HSE06, without strain and with an older build. HSE06 relaxed the atoms to 0.005 eV/Å without strain, and to 0.01 at each strain of the series. DD-r²SCAN and r²SCAN each moved the atoms again, without strain. Each method has its own lattice and elastic constants, and its cutoff's middle is 390 eV in HSE06, 450 eV in DD-r²SCAN and 450 eV in r²SCAN. DD-r²SCAN is a dielectric-dependent global hybrid on r²SCAN, whose 15.1% of exact exchange is the inverse of r²SCAN's optical permittivity. G₀W₀ gives only the slope of the host's gap, on r²SCAN's orbitals and lattice and among 6×6×2 k-points. Each relaxed cell was searched for lower electronic states, with an open shell's net spin held. A strained one starts from the unstrained structure and magnetic order, so another form may come lower under strain. Dipoles come from the stress less the perfect supercell's, averaged over the defect's own symmetry. Charged formation energies have Kumagai and Oba's correction, with r²SCAN's static permittivity and its slope in the strain. Their dipoles take the band edge's own slope, in place of the program's estimated offset.", "known_error": "Against measurements, and as a share of their mean size, HSE06 missed the volumes of 12 dopants in Si, Ge, GaAs and diamond by 20% on average, the pressure shifts of 16 levels in Si, Ge, GaAs and InP by 19%, and the traceless dipoles of 6 defects in Si and diamond by 26%, with every clear sign right. Most of those levels' shifts are largely the band's own. No other host was checked, and so no oxide or nitride.", "definitions": "Strain and stress are positive in tension. The conventional cell's a lies along x and its b in the plane of x and y, and tensors are listed as xx, yy, zz, yz, xz and xy. The elastic dipole is minus the formation energy's slope in the strain, with the atoms' chemical potentials fixed. The relaxation volume is that energy's slope in the pressure, where 1 Å³ is 6.24 meV/GPa. It's the crystal's change of volume at a fixed number of sites. An atom's listed neighbours are only its nearest, and may leave out bonds that are over about a tenth longer. So these volumes and the series leave out the new site that a vacancy's atom may take elsewhere, which its formation volume and enthalpy would include. A charged defect's values depend on where its electrons go, and have the Fermi level tied to the valence band's top unless they name the conduction band. Where a strain splits either edge, dipoles and slopes take its mean, while the series takes the highest valence state and the lowest conduction one. Under biaxial strain the crystal is a film on the named plane with a free face, and under uniaxial stress a bar along the named direction with free sides, both by linear elasticity. Slopes are for the printed orientation under each equivalent plane or direction. The series takes at each sign the one that lowers the energy most, as if the defect could turn. Each charge is oriented and turned by itself, so the difference of two charges' printed slopes needn't be a level's. The values hold only for the printed form and its copies under the host's symmetry. Any form on an unlike site or along an unlike bond (basal instead of along c, or the reverse) wasn't strained, though it can lie close in energy and have slopes of the other sign.", "notes": [], "host_crystal": {"space_group": "P6_3mc", "a_b_c_Å": {"HSE06": [3.073, 3.073, 10.056], "DD-r²SCAN": [3.069, 3.069, 10.048], "r²SCAN": [3.078, 3.078, 10.077]}, "volume_per_atom_Å3": {"HSE06": 10.28, "DD-r²SCAN": 10.25, "r²SCAN": 10.33}, "bulk_modulus_GPa": {"HSE06": 233, "DD-r²SCAN": 235, "r²SCAN": 227}, "elastic_constants_in_HSE06_GPa": {"C11": 528, "C12": 115, "C13": 58, "C33": 577, "C44": 171, "C66": 207}, "band_gap_eV": {"HSE06": 3.15, "DD-r²SCAN": 3.51, "r²SCAN": 2.61}, "gap_under_pressure_meV_per_GPa": {"HSE06": 2.4, "DD-r²SCAN": 3.0, "r²SCAN": 2.2, "G₀W₀": 4.4}, "dipole_to_add_per_unit_charge_for_the_conduction_band_in_HSE06_eV": [-2.6, -2.6, 6.7, 0.0, 0.0, 0.0]}, "states": [{"charge": 1, "net_spin_μB": 0, "structure_in_HSE06": {"point_group_within_0.1_Å": "1", "in_words": "One B has 4 Si at 1.87 to 1.96 Å, and lies on a site of C, which in the perfect crystal has 4 neighbours at a mean 1.88 Å. A site of C, which in the perfect crystal has 4 neighbours at a mean 1.88 Å, is empty, with 4 Si at 1.94 to 2.06 Å from its middle.", "nearest_atoms_Å": ["B -0.75 -1.32 -0.01", "Si -0.93 0.39 0.71", "Si 0.78 -2.25 0.66", "Si -0.80 -1.34 -1.92", "Si 0.75 3.15 0.66", "Si -2.35 -2.22 0.66", "Si 2.37 0.39 0.67", "Si 0.76 1.32 -2.05"]}, "Bader_charges_and_volumes_in_HSE06": "B -2.77 e and 17.1 Å³; the perfect host's C -2.87 e and 16.3 Å³; the perfect host's Si +2.87 e and 4.3 Å³", "elastic_dipole_eV": {"HSE06": [8.0, 4.6, 5.3, -0.1, -0.7, -1.4], "DD-r²SCAN": [8.4, 5.0, 5.6, -0.1, -0.8, -1.5], "r²SCAN": [8.4, 5.2, 5.5, -0.1, -0.7, -1.5]}, "relaxation_volume_Å3": {"HSE06": 4.1, "DD-r²SCAN": 4.3, "r²SCAN": 4.5}, "relaxation_volume_with_the_Fermi_level_at_the_conduction_band_Å3": {"HSE06": 4.5, "DD-r²SCAN": 4.8, "r²SCAN": 4.9}, "slopes_of_the_formation_energy": {"meV_per_%_of_biaxial_strain": {"(0 0 1)": {"HSE06": -116, "DD-r²SCAN": -124, "r²SCAN": -126}}, "meV_per_%_of_strain_under_uniaxial_stress": {"[1 0 0]": {"HSE06": -66, "DD-r²SCAN": -70, "r²SCAN": -70}, "[1 1 0]": {"HSE06": -21, "DD-r²SCAN": -24, "r²SCAN": -25}, "[0 1 0]": {"HSE06": -51, "DD-r²SCAN": -55, "r²SCAN": -57}}}}, {"charge": 0, "net_spin_μB": 1, "structure_in_HSE06": {"point_group_within_0.04_Å": "1", "in_words": "One B has 4 Si at 1.91 to 1.96 Å, and lies on a site of C, which in the perfect crystal has 4 neighbours at a mean 1.88 Å. A site of C, which in the perfect crystal has 4 neighbours at a mean 1.88 Å, is empty, with 4 Si at 1.89 to 1.93 Å from its middle. The largest moments, in μB, are 0.18 on Si, 0.15 on Si, 0.12 on Si and 0.10 on Si.", "nearest_atoms_Å": ["B 0.74 1.28 0.00", "Si 0.83 -2.18 0.54", "Si -2.31 -2.10 0.69", "Si 2.35 0.47 0.64", "Si -0.86 0.51 0.72", "Si 0.79 1.37 -1.92", "Si -0.63 -1.33 -1.93", "Si 0.76 3.14 0.64"]}, "Bader_charges_and_volumes_in_HSE06": "B -2.71 e and 17.1 Å³", "elastic_dipole_eV": {"HSE06": [6.7, -0.3, 7.7, 2.6, -5.5, -5.3], "DD-r²SCAN": [7.0, 0.1, 8.3, 2.6, -5.6, -5.3], "r²SCAN": [6.7, 0.3, 8.5, 2.5, -5.3, -4.9]}, "relaxation_volume_Å3": {"HSE06": 3.2, "DD-r²SCAN": 3.5, "r²SCAN": 3.6}, "slopes_of_the_formation_energy": {"meV_per_%_of_biaxial_strain": {"(0 0 1)": {"HSE06": -49, "DD-r²SCAN": -56, "r²SCAN": -55}}, "meV_per_%_of_strain_under_uniaxial_stress": {"[1 0 0]": {"HSE06": -62, "DD-r²SCAN": -64, "r²SCAN": -60}, "[1 1 0]": {"HSE06": 57, "DD-r²SCAN": 53, "r²SCAN": 49}, "[0 1 0]": {"HSE06": -53, "DD-r²SCAN": -56, "r²SCAN": -54}}}}, {"charge": -1, "net_spin_μB": 0, "structure_in_HSE06": {"point_group_within_0.1_Å": "1", "in_words": "One B has 4 Si at 1.92 to 1.99 Å, and lies 0.19 Å from a site of C, which in the perfect crystal has 4 neighbours at a mean 1.88 Å. A site of C, which in the perfect crystal has 4 neighbours at a mean 1.88 Å, is empty, with 4 Si at 1.80 to 1.83 Å from its middle.", "nearest_atoms_Å": ["B 0.71 1.26 0.01", "Si 0.82 -2.12 0.38", "Si -0.93 0.40 0.73", "Si -2.25 -1.94 0.71", "Si -0.50 -1.36 -1.82", "Si 2.36 0.48 0.62", "Si 0.82 1.37 -1.91", "Si 0.77 3.13 0.63"]}, "Bader_charges_and_volumes_in_HSE06": "B -2.62 e and 17.0 Å³", "elastic_dipole_eV": {"HSE06": [7.9, -5.4, 8.5, 4.9, -10.1, -9.9], "DD-r²SCAN": [8.4, -5.0, 9.3, 5.0, -10.3, -10.0], "r²SCAN": [7.8, -4.8, 9.4, 4.8, -9.8, -9.5]}, "relaxation_volume_Å3": {"HSE06": 2.6, "DD-r²SCAN": 2.9, "r²SCAN": 3.0}, "relaxation_volume_with_the_Fermi_level_at_the_conduction_band_Å3": {"HSE06": 2.2, "DD-r²SCAN": 2.4, "r²SCAN": 2.6}, "slopes_of_the_formation_energy": {"meV_per_%_of_biaxial_strain": {"(0 0 1)": {"HSE06": -8, "DD-r²SCAN": -18, "r²SCAN": -14}}, "meV_per_%_of_strain_under_uniaxial_stress": {"[1 0 0]": {"HSE06": -84, "DD-r²SCAN": -88, "r²SCAN": -81}, "[1 1 0]": {"HSE06": 141, "DD-r²SCAN": 138, "r²SCAN": 131}, "[0 1 0]": {"HSE06": -66, "DD-r²SCAN": -71, "r²SCAN": -66}}}}], "levels": [{"transition": "(+1/0)", "above_the_valence_band_eV": {"HSE06": 1.98, "DD-r²SCAN": 2.07, "r²SCAN": 1.54}, "growth_of_its_distance_from_the_valence_band_meV_per_GPa": {"HSE06": -6, "DD-r²SCAN": -5, "r²SCAN": -5}, "growth_of_its_distance_from_the_conduction_band_meV_per_GPa": {"HSE06": 8, "DD-r²SCAN": 8, "r²SCAN": 8}}, {"transition": "(0/-1)", "above_the_valence_band_eV": {"HSE06": 2.01, "DD-r²SCAN": 2.25, "r²SCAN": 1.73}, "growth_of_its_distance_from_the_valence_band_meV_per_GPa": {"HSE06": -4, "DD-r²SCAN": -4, "r²SCAN": -4}, "growth_of_its_distance_from_the_conduction_band_meV_per_GPa": {"HSE06": 7, "DD-r²SCAN": 7, "r²SCAN": 7}}], "agreement_of_the_methods": "Each of the defect's volumes and slopes has 3 methods. Of the 21 that aren't close to zero, they agree on every sign, and their range is a median 9% of the largest size. They agree on the order of the charges' volumes.", "series_in_HSE06": {"hydrostatic_pressure": {"volume_change_%": [-1.5, 0.0, 1.5], "pressure_GPa": [3.6, 0.0, -3.38], "band_gap_eV": [3.154, 3.146, 3.137], "charge_+1": {"change_in_formation_energy_meV": [85, 0, -95], "the_same_at_the_conduction_band_meV": [93, 0, -104], "mean_distance_from_B_to_its_4_nearest_Si_Å": [1.903, 1.912, 1.921], "mean_distance_from_an_empty_site_of_C_to_its_neighbours_Å": [1.986, 2.007, 2.029]}, "charge_0": {"change_in_formation_energy_meV": [65, 0, -76], "mean_distance_from_B_to_its_4_nearest_Si_Å": [1.92, 1.929, 1.938], "mean_distance_from_an_empty_site_of_C_to_its_neighbours_Å": [1.89, 1.911, 1.931]}, "charge_-1": {"change_in_formation_energy_meV": [50, 0, -60], "mean_distance_from_B_to_its_4_nearest_Si_Å": [1.943, 1.952, 1.962], "mean_distance_from_an_empty_site_of_C_to_its_neighbours_Å": [1.806, 1.823, 1.84]}, "(+1/0)_above_the_valence_band_eV": [1.957, 1.978, 1.997], "(0/-1)_above_the_valence_band_eV": [1.997, 2.012, 2.028]}, "biaxial_strain_on_(0 0 1)": {"strain_%": [-2.0, -1.0, 0.0, 1.0, 2.0], "stress_GPa": [-13.71, -6.58, 0.0, 6.06, 11.62], "volume_change_per_unit_strain": 1.8, "band_gap_eV": [2.986, 3.073, 3.146, 3.145, 3.042], "rise_of_the_valence_top_beyond_its_mean_slope_meV": [14, 3, 0, 62, 158], "charge_+1": {"change_in_formation_energy_meV": [174, 102, 0, -71, -139], "the_same_at_the_conduction_band_meV": [14, 29, 0, -72, -243], "mean_distance_from_B_to_its_4_nearest_Si_Å": [1.893, 1.902, 1.912, 1.922, 1.932], "mean_distance_from_an_empty_site_of_C_to_its_neighbours_Å": [1.961, 1.984, 2.007, 2.032, 2.056]}, "charge_0": {"change_in_formation_energy_meV": [-59, 15, 0, -78, -211], "mean_distance_from_B_to_its_4_nearest_Si_Å": [1.902, 1.918, 1.929, 1.938, 1.946], "mean_distance_from_an_empty_site_of_C_to_its_neighbours_Å": [1.872, 1.889, 1.911, 1.936, 1.963]}, "charge_-1": {"change_in_formation_energy_meV": [-101, -20, 0, -91, -256], "mean_distance_from_B_to_its_4_nearest_Si_Å": [1.928, 1.941, 1.952, 1.964, 1.974], "mean_distance_from_an_empty_site_of_C_to_its_neighbours_Å": [1.784, 1.803, 1.823, 1.843, 1.863]}, "(+1/0)_above_the_valence_band_eV": [1.745, 1.891, 1.978, 1.97, 1.906], "(0/-1)_above_the_valence_band_eV": [1.97, 1.977, 2.012, 1.999, 1.967]}, "uniaxial_stress_along_[1 0 0]_unless_another_is_named": {"strain_%": [-1.0, 0.0, 1.0], "stress_GPa": [-5.12, 0.0, 4.87], "volume_change_per_unit_strain": 0.71, "band_gap_eV": [3.04, 3.146, 3.068], "rise_of_the_valence_top_beyond_its_mean_slope_meV": [55, 0, 50], "charge_+1": {"direction": ["[1 1 0]", null, "[1 0 0]"], "change_in_formation_energy_meV": [68, 0, -24], "the_same_at_the_conduction_band_meV": [-38, 0, -102], "mean_distance_from_B_to_its_4_nearest_Si_Å": [1.91, 1.912, 1.917], "mean_distance_from_an_empty_site_of_C_to_its_neighbours_Å": [1.997, 2.007, 2.017]}, "charge_0": {"direction": ["[1 1 0]", null, "[1 0 0]"], "change_in_formation_energy_meV": [-69, 0, -74], "mean_distance_from_B_to_its_4_nearest_Si_Å": [1.928, 1.929, 1.935], "mean_distance_from_an_empty_site_of_C_to_its_neighbours_Å": [1.9, 1.911, 1.92]}, "charge_-1": {"direction": ["[1 1 0]", null, "[1 0 0]"], "change_in_formation_energy_meV": [-205, 0, -140], "mean_distance_from_B_to_its_4_nearest_Si_Å": [1.949, 1.952, 1.958], "mean_distance_from_an_empty_site_of_C_to_its_neighbours_Å": [1.816, 1.823, 1.831]}, "(+1/0)_above_the_valence_band_eV": [1.841, 1.978, 1.928], "(0/-1)_above_the_valence_band_eV": [1.876, 2.012, 1.945]}}, "run_times": ["HSE06 relaxation and search for lower states of the perfect supercell, in the DFT code (400 atoms): 36 s on one H200.", "HSE06 relaxation and search for lower states, in the DFT code, 3 runs (399 atoms): 40 to 45 s each on one H200.", "HSE06 relaxations and searches for lower states under strain of the perfect supercell, in the DFT code, 3 runs (400 atoms): 63 to 113 s each on one H200.", "HSE06 relaxations and searches for lower states under strain of the perfect supercell, in the DFT code (400 atoms): 61 s on one H100.", "HSE06 relaxations and searches for lower states under strain, in the DFT code, 3 runs (399 atoms): 194 to 240 s each on one H200.", "DD-r²SCAN relaxation and search for lower states of the perfect supercell, in the DFT code (400 atoms): 45 s on one H100.", "DD-r²SCAN relaxation and search for lower states, in the DFT code, 3 runs (399 atoms): 45 to 63 s each on one H200.", "r²SCAN relaxation and search for lower states of the perfect supercell, in the DFT code (400 atoms): 122 s on 16 vCPUs (AMD EPYC).", "r²SCAN relaxation and search for lower states, in the DFT code, 3 runs (399 atoms): 118 to 408 s each on 16 vCPUs (AMD EPYC)."]}